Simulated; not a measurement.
{"material": "Pm-3m ZrRh₃(100) on I-42d AgInTe₂(001)", "family": "metals on semiconductors and insulators", "design": {"substrate": "AgInTe2", "film": "ZrRh3", "fit": 1}, "method": "One abrupt interface between two stoichiometric slabs in vacuum, at 0 K, with the film strained to the substrate. Indices are on the axes of each space group's standard setting. Each crystal was relaxed beforehand in r²SCAN+rVV10 in VASP. The learned potential PET-MAD ranked its faces and endings, and with D3 chose the arrangement, and but for magnetic metals and some other magnets set the film's thinning and inner displacements and each slab's far face, which DFT holds as they are. r²SCAN+rVV10 in our DFT code (PAW, 480 eV, dipole correction) relaxed up to 6 Å on each side of the interface, and the same atoms of each slab alone, for up to three pairs of endings. The values are those of the pair with the highest work of separation less the cost of its two cuts, which is the potential's less what the bare slabs gain in DFT. Band edges are those of the unstrained bulk crystals in HSE06, plus any spin–orbit shift from r²SCAN in VASP, lined up by the atoms' potentials in each slab's middle, and followed to the interface along any field there.", "check_against_measurements": {"summary": "The barriers were compared with published measurements on 249 pairs, whatever face was measured and with a pair's two barriers related by its measured gap, and were 0.45 eV off for electrons and 0.53 for holes (root mean square), with the largest misses on wide gaps. Their differences between two substrates under one metal beat predicting none, though for electrons only narrowly without the gaps of over 5 eV, but those between two metals on one substrate didn't: they were 0.44 eV off against 0.38, though 70% of those measured at 0.2 eV or more had the right sign. The works were compared with those of 62 pairs, mostly from liquid drops on ceramics or glass and then raised by 28% (the median by which the solid metals' calculated surface energies exceed their liquids' measured surface tensions), and were 0.76 J/m² too high on average, most of all on nitrides, SiC and diamond, and their differences were worse than predicting none (1.04 against 0.54 J/m²). The dipole is unchecked. Where two metals' barriers were calculated to differ by 0.65 eV or more, the measured difference was typically a third of that, so a ranking of metals is the calculation's, and may not hold in real contacts. The 25 electron barriers that were calculated at 0.6 eV or less, with 1.5 eV or more for holes, were 0.5 eV too low on average. About a fifth of the library was added after this comparison: most of its magnets, ordered alloys and semimetals, every crystal of over 24 atoms, and those with Pr, Nd or a noble gas. Eleven electron barriers with those metals, seven of them Cr's, were then 0.77 eV off, or 0.43 without Cr on BN, which was 2.2 eV too low. Three more were stopped unfinished.", "properties": {"electron barrier": {"bar": "missed, with an error in a change of substrate of 0.63 eV, against a bar of 0.40 and 1.31 for predicting no change", "least_change_taken_as_resolved": "0.65 eV"}, "hole barrier": {"bar": "missed, with an error in a change of substrate of 0.80 eV, against a bar of 0.40 and 1.71 for predicting no change", "least_change_taken_as_resolved": "0.8 eV"}}, "failed": {"a barrier's change between two metals on one substrate": "an error of 0.44 eV, against a bar of 0.40 and 0.38 for predicting no change", "work of separation": "an error in a change of 1.04 J/m², against a bar of 0.45 and 0.54 for predicting no change"}}, "known_limit": "Against measurements of liquid metals on crystals with a gap, this method's works of separation did worse than predicting no change. They are those of ideal, clean faces, and can be many times the measured ones, above all on diamond, SiC and nitrides. Our DFT code often warns that a k-mesh, which is shifted off Γ, lacks the crystal's symmetry. For 107 bulk crystals with that warning, the HSE06 gaps were within 0.1 eV of VASP's. Its effect on the slabs is untested.", "warnings": ["Nothing tests how far the two crystals would react in time, or whether this interface could be grown. Other faces, endings or oxygen contents can give very different values."], "caution": "Some of these results are doubtful; see the notes after them.", "substrate": {"formula": "AgInTe2", "space_group": "I-42d", "lattice_lengths_A": [6.496, 6.496, 12.691], "face": "(001)", "cells_in_the_ending": 1, "outer_planes_before_relaxing": "Te, AgIn at 1.6 Å (the cut goes through a plane of Te₂, and leaves it partly filled, with Te)", "on_the_relaxed_bare_face": "each element's outermost atom lies at a depth of 0.0 Å for Te, 1.9 Å for Ag and 2.1 Å for In", "hse06_gap_eV": 0.8, "r2scan_rvv10_gap_without_spin_orbit_coupling_eV": 0.55, "spin_orbit_coupling_included": true, "bare_ionisation_energy_eV": 5.77, "bare_electron_affinity_eV": 4.97}, "film": {"formula": "ZrRh3", "space_group": "Pm-3m", "lattice_lengths_A": [3.922, 3.922, 3.922], "face": "(100)", "cells_in_the_ending": 1, "outer_planes_before_relaxing": "Rh₂, ZrRh at 2.0 Å", "on_the_relaxed_bare_face": "each element's outermost atom lies at a depth of 0.0 Å for Rh and 1.7 Å for Zr", "note": "The lattice lengths are the unstrained crystal's, and the bare levels the strained film's.", "bare_work_function_eV": 4.79}, "fit": "5 cells of ZrRh₃(100) on 2 of AgInTe₂(001), with [02-1] along [110], in 84.4 Å² and 116 atoms; the film is strained by +4.8% and +4.8% in the plane and −4.8% along its normal", "values": {"electron_barrier_eV": 0.46, "hole_barrier_eV": 0.33, "work_of_separation_J_per_m2": 2.7, "shortest_distance_across_A": 2.55, "interface_dipole_eV": -0.65}, "standard_errors": {}, "definitions": {"electron_barrier_eV": "The substrate's conduction edge less the Fermi level.", "hole_barrier_eV": "The Fermi level less the substrate's valence edge.", "work_of_separation_J_per_m2": "The energy to part the interface into two relaxed slabs, with the film still strained.", "shortest_distance_across_A": "The shortest distance between an atom of the substrate and one of the film.", "interface_dipole_eV": "How far joining raises the film's levels against the substrate's, from where a common vacuum level puts them."}, "search": ["the learned potential PET-MAD, with D3's dispersion, relaxed 32 placings of 2 pairs of endings, and has a work of separation of 2.65 J/m² for this one", "AgInTe₂ ends, before relaxing and in one cell of its face, in Te, AgIn at 1.6 Å (the cut goes through a plane of Te₂, and leaves it partly filled, with Te)", "ZrRh₃ ends, before relaxing and in one cell of its face, in Rh₂, ZrRh at 2.0 Å"], "other_endings": ["in the same DFT with ZrRh₃ ending in ZrRh, Rh₂ at 2.0 Å, which ranks 0.24 J/m² behind: electron barrier 0.49 eV, hole barrier 0.30 eV, dipole −0.93 eV and work of separation 2.49 J/m², with a bare work function of 4.54 eV for ZrRh₃ and Rh–In nearest across (its joined cell's furthest atom, of Te, moved 1.16 Å)"], "bonding": "shortest distance across 2.55 Å (Rh–Te, the film's atom first); contacts within 1.17 times their covalent radii and 0.7 Å of both atoms' shortest: Rh–Te 14.2 per nm² at 2.55–2.95 Å, Rh–In 9.5 per nm² at 2.57–3.02 Å, Rh–Ag 8.3 per nm² at 2.67–3.27 Å", "structure": {"cell_A": [[6.496, 6.496, 0.0], [-6.496, 6.496, 0.0], [0.0, 0.0, 44.8]], "symbols": "Te Ag In Te Te Ag In Te Te Ag In Te Te Ag In Te Te Ag In Te Te Ag In Te Te Ag In Te Te Ag In Te Te Ag In Te Te Ag In Te Te Ag In Te Te Ag In Te Te Ag In Te Te Ag In Te Zr Rh Rh Rh Zr Rh Rh Rh Zr Rh Rh Rh Zr Rh Rh Rh Zr Rh Rh Rh Zr Rh Rh Rh Zr Rh Rh Rh Zr Rh Rh Rh Zr Rh Rh Rh Zr Rh Rh Rh Zr Rh Rh Rh Zr Rh Rh Rh Zr Rh Rh Rh Zr Rh Rh Rh Zr Rh Rh Rh", "substrate_atoms": 56, "positions_from_the_learned_potential_A": [[4.59, 5.43, 6.58], [-2.35, 10.09, 8.45], [5.99, 6.09, 8.74], [1.65, 4.73, 9.89], [-1.73, 8.14, 10.21], [3.06, 6.34, 11.65], [0.05, 9.76, 11.68], [4.87, 4.9, 13.24], [-4.87, 8.09, 13.24], [0.0, 0.0, 14.83], [3.25, 3.25, 14.83], [-1.6, 8.12, 16.41], [1.6, 4.87, 16.41], [0.0, 3.25, 18.0], [-3.25, 6.5, 18.0], [1.62, 1.65, 19.59], [-1.62, 11.34, 19.59], [3.25, 3.25, 21.17], [0.0, 0.0, 21.17], [1.65, 4.87, 22.76], [-1.65, 8.12, 22.76], [-3.41, 7.05, 24.64], [0.18, 3.14, 24.34], [4.32, 4.5, 25.07], [1.1, 1.32, 26.4], [5.0, 6.31, 26.97], [-2.44, 9.3, 27.24], [1.22, 4.6, 27.41], [-1.9, 5.43, 6.58], [-2.35, 3.6, 8.45], [-0.51, 6.09, 8.74], [1.65, 11.23, 9.89], [4.76, 8.14, 10.21], [-3.43, 6.34, 11.65], [0.05, 3.26, 11.68], [-1.62, 4.9, 13.24], [1.62, 8.09, 13.24], [0.0, 6.5, 14.83], [3.25, 9.74, 14.83], [-1.6, 1.62, 16.41], [1.6, 11.37, 16.41], [0.0, 9.74, 18.0], [3.25, 6.5, 18.0], [1.62, 8.15, 19.59], [-1.62, 4.84, 19.59], [-3.25, 3.25, 21.17], [0.0, 6.5, 21.17], [-4.84, 4.87, 22.76], [4.84, 8.12, 22.76], [3.12, 7.08, 24.71], [0.17, 9.63, 24.34], [-2.16, 4.52, 25.08], [1.07, 7.83, 26.43], [-1.58, 6.38, 26.97], [-2.45, 2.77, 27.19], [1.23, 11.11, 27.43], [2.54, 7.12, 38.15], [-0.06, 8.43, 38.22], [1.89, 9.08, 36.43], [0.59, 6.48, 36.43], [2.54, 7.13, 34.52], [-0.06, 8.43, 34.54], [1.89, 9.08, 32.7], [0.6, 6.48, 32.7], [2.5, 7.09, 30.81], [-0.03, 8.46, 30.83], [1.85, 8.99, 28.77], [0.57, 6.56, 28.96], [1.24, 11.02, 38.15], [5.13, 5.83, 38.22], [-5.91, 6.48, 36.43], [-0.71, 10.38, 36.43], [1.24, 11.02, 34.52], [5.14, 5.83, 34.54], [-5.9, 6.49, 32.69], [-0.7, 10.37, 32.69], [1.28, 11.01, 30.78], [5.18, 5.79, 30.85], [-5.96, 6.52, 29.01], [-0.69, 10.4, 29.02], [-1.36, 5.83, 38.15], [-3.96, 7.13, 38.22], [-2.01, 7.78, 36.43], [-3.31, 5.18, 36.43], [-1.36, 5.83, 34.52], [-3.96, 7.13, 34.54], [-2.01, 7.78, 32.64], [-3.32, 5.18, 32.69], [-1.28, 5.75, 30.86], [-4.0, 7.12, 30.8], [-2.0, 7.74, 29.24], [-3.28, 5.2, 28.98], [-2.66, 9.72, 38.15], [1.24, 4.53, 38.22], [3.19, 5.18, 36.43], [1.89, 2.58, 36.43], [-2.66, 9.72, 34.52], [1.24, 4.53, 34.54], [3.19, 5.18, 32.7], [1.89, 2.59, 32.7], [-2.76, 9.78, 30.81], [1.27, 4.53, 30.75], [3.28, 5.17, 28.93], [1.81, 2.48, 28.77], [-0.06, 1.93, 38.15], [-2.66, 3.23, 38.22], [-0.71, 3.88, 36.43], [4.49, 7.78, 36.43], [-0.06, 1.93, 34.52], [-2.66, 3.23, 34.54], [-0.71, 3.87, 32.7], [4.48, 7.78, 32.66], [-0.03, 2.03, 30.84], [-2.73, 3.23, 30.78], [-0.76, 3.92, 28.98], [4.52, 7.71, 29.19]], "relaxed_positions_A": [[4.59, 5.43, 6.58], [-2.35, 10.09, 8.45], [5.99, 6.09, 8.74], [1.65, 4.73, 9.89], [-1.73, 8.14, 10.21], [3.06, 6.34, 11.65], [0.05, 9.76, 11.68], [4.87, 4.9, 13.24], [-4.87, 8.09, 13.24], [0.0, 0.0, 14.83], [3.25, 3.25, 14.83], [-1.6, 8.12, 16.41], [1.6, 4.87, 16.41], [0.0, 3.25, 18.0], [-3.25, 6.5, 18.0], [1.62, 1.65, 19.59], [-1.62, 11.34, 19.59], [3.25, 3.25, 21.17], [0.0, 0.0, 21.17], [1.65, 4.87, 22.76], [-1.65, 8.12, 22.76], [-3.53, 6.96, 24.48], [0.19, 3.11, 24.4], [4.34, 4.5, 25.11], [1.19, 1.3, 26.45], [5.02, 6.31, 27.0], [-2.45, 9.37, 27.32], [1.22, 4.61, 27.46], [-1.9, 5.43, 6.58], [-2.35, 3.6, 8.45], [-0.51, 6.09, 8.74], [1.65, 11.23, 9.89], [4.76, 8.14, 10.21], [-3.43, 6.34, 11.65], [0.05, 3.26, 11.68], [-1.62, 4.9, 13.24], [1.62, 8.09, 13.24], [0.0, 6.5, 14.83], [3.25, 9.74, 14.83], [-1.6, 1.62, 16.41], [1.6, 11.37, 16.41], [0.0, 9.74, 18.0], [3.25, 6.5, 18.0], [1.62, 8.15, 19.59], [-1.62, 4.84, 19.59], [-3.25, 3.25, 21.17], [0.0, 6.5, 21.17], [-4.84, 4.87, 22.76], [4.84, 8.12, 22.76], [3.02, 6.98, 24.55], [0.17, 9.61, 24.37], [-2.11, 4.55, 25.13], [1.14, 7.82, 26.42], [-1.53, 6.44, 26.98], [-2.44, 2.86, 27.28], [1.23, 11.09, 27.5], [2.55, 7.13, 38.19], [-0.05, 8.44, 38.26], [1.9, 9.08, 36.47], [0.6, 6.48, 36.47], [2.55, 7.13, 34.56], [-0.05, 8.44, 34.58], [1.89, 9.09, 32.72], [0.61, 6.49, 32.72], [2.52, 7.12, 30.85], [-0.03, 8.47, 30.87], [1.87, 8.96, 28.8], [0.58, 6.53, 29.01], [1.25, 11.03, 38.19], [5.14, 5.84, 38.26], [-5.9, 6.48, 36.47], [-0.7, 10.38, 36.47], [1.25, 11.03, 34.56], [5.15, 5.84, 34.58], [-5.88, 6.47, 32.71], [-0.68, 10.38, 32.71], [1.31, 11.02, 30.79], [5.17, 5.79, 30.91], [-5.97, 6.54, 28.99], [-0.7, 10.4, 29.07], [-1.35, 5.83, 38.19], [-3.95, 7.14, 38.26], [-2.0, 7.78, 36.47], [-3.3, 5.19, 36.47], [-1.35, 5.83, 34.56], [-3.95, 7.14, 34.58], [-2.0, 7.79, 32.67], [-3.31, 5.18, 32.72], [-1.28, 5.75, 30.9], [-3.99, 7.12, 30.84], [-2.0, 7.74, 29.27], [-3.23, 5.23, 28.97], [-2.65, 9.73, 38.19], [1.25, 4.54, 38.26], [3.2, 5.18, 36.47], [1.89, 2.59, 36.47], [-2.65, 9.73, 34.56], [1.25, 4.54, 34.58], [3.18, 5.19, 32.73], [1.9, 2.58, 32.72], [-2.75, 9.8, 30.83], [1.28, 4.54, 30.83], [3.27, 5.23, 28.97], [1.81, 2.5, 28.82], [-0.05, 1.93, 38.19], [-2.65, 3.24, 38.26], [-0.7, 3.88, 36.47], [4.49, 7.78, 36.47], [-0.05, 1.93, 34.56], [-2.65, 3.24, 34.58], [-0.7, 3.87, 32.72], [4.49, 7.79, 32.68], [-0.03, 2.01, 30.87], [-2.7, 3.25, 30.83], [-0.72, 3.9, 29.05], [4.52, 7.71, 29.21]], "largest_force_eV_per_A": 0.056}, "notes_on_the_results": {"warnings": ["AgInTe₂'s bare levels, and so the dipole, are those of its partly filled plane, and may be far from a real surface's. So may the line-up, where the crystals hardly bond.", "The joined cell has rearranged, moving an atom of Te in AgInTe₂ by 1.7 Å, and another search could end elsewhere."]}, "run_times": ["structure search with the learned potential PET-MAD and D3 (116 atoms): 317 s on 16 vCPUs (AMD EPYC).", "r²SCAN+rVV10 potentials and edges of a bulk crystal in our DFT code (8 atoms): 6 s on 16 vCPUs (AMD EPYC).", "HSE06 band edges of a bulk crystal in our DFT code (8 atoms): 16 s on 16 vCPUs (AMD EPYC).", "r²SCAN+rVV10 relaxation of a slab in our DFT code, 5 runs (56 to 116 atoms): 44 to 429 s each on 16 vCPUs (AMD EPYC, Intel Xeon).", "r²SCAN+rVV10 single point of a slab in our DFT code, 5 runs (56 to 116 atoms): 23 to 675 s each on 16 vCPUs (AMD EPYC, Intel Xeon)."]}